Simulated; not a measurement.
{"series": "Diffusion of Mn in place of Ni, with one Ni vacancy, along interfaces of NiAl (CsCl type)", "what_changes": "the liner or cap", "about": "These values are gathered from the members' own records, and the series may have further members that aren't given here. A pair of members is compared in the methods that have both. The methods disagree on it if two put it in opposite orders, each by more than any stated margin, and it's otherwise too close to tell if one is within that margin. Signs are counted likewise. A percentage is null where the mean size is within the margin. Agreement between methods doesn't show that they're right.", "quantities": [{"quantity": "migration barrier in the easiest direction, in eV", "methods_and_checks": ["r²SCAN forms and saddles in the DFT code, from a learned potential's search, with the other methods as single points on those structures, scaled to their own lattices. They're at 0 K, with one defect in a small periodic cell. Each migration barrier counts from the lowest state in its own cell, so an interface that binds the mover can have a higher one than the crystal and still carry more. A migration barrier leaves out the cost of forming the defect. Antisites weren't sought beside a guest, while one of the host's own defects stands for any small group that was found with that atom less or more. Guests weren't tried inside the liner or cap. This sort missed its lab check, of activation energies along wires' interfaces. Differences between liners or caps were off by 0.39 eV, or 128% of their measured size. Real liners and caps are often amorphous, and ours are crystals."], "members": [{"member": "coincidence interface of NiAl(110) with Si-terminated 3C-SiC(111)", "r²SCAN": 3.58, "PBEsol": 3.48, "RPBE": 3.21}, {"member": "coincidence interface of NiAl(110) with Ta-terminated WC-type TaN(0001)", "note": "For Mn in place of Ni, with one Ni vacancy, at the interface: its route along [001] passes a form with an atom on another element's site, and such routes weren't sought systematically. At the interface a lone Ni vacancy's lowest route passes through antisites in r²SCAN. Those weren't sought systematically beside the guest, so the guest's barrier may be too high, and its values don't compare with that vacancy's.", "r²SCAN": 3.69, "PBEsol": 3.65, "RPBE": 3.16}], "agreement": {"margin": 0.05, "PBEsol against r²SCAN": {"on_each_member's_sign": {"agree": 2, "disagree": 0}, "on_each_pair's_order": {"agree": 1, "disagree": 0}, "mean_difference": -0.07, "mean_absolute_difference_as_percent_of_the_mean_size": 1.9, "mean_absolute_difference_in_changes_between_members_as_percent_of_their_mean_size": 54.5}, "RPBE against r²SCAN": {"on_each_member's_sign": {"agree": 2, "disagree": 0}, "on_each_pair's_order": {"agree": 0, "disagree": 0, "too_close_to_tell": 1}, "mean_difference": -0.45, "mean_absolute_difference_as_percent_of_the_mean_size": 12.4, "mean_absolute_difference_in_changes_between_members_as_percent_of_their_mean_size": 145.5}}}, {"quantity": "segregation energy of the lowest state, in eV (negative where it's bound)", "methods_and_checks": ["r²SCAN forms and saddles in the DFT code, from a learned potential's search, with the other methods as single points on those structures, scaled to their own lattices. They're at 0 K, with one defect in a small periodic cell. Each migration barrier counts from the lowest state in its own cell, so an interface that binds the mover can have a higher one than the crystal and still carry more. A migration barrier leaves out the cost of forming the defect. Antisites weren't sought beside a guest, while one of the host's own defects stands for any small group that was found with that atom less or more. Guests weren't tried inside the liner or cap. This sort missed its lab check, of activation energies along wires' interfaces. Differences between liners or caps were off by 0.39 eV, or 128% of their measured size. Real liners and caps are often amorphous, and ours are crystals. "], "members": [{"member": "coincidence interface of NiAl(110) with Si-terminated 3C-SiC(111)", "r²SCAN": -1.16, "PBEsol": -0.92, "RPBE": -0.96}, {"member": "coincidence interface of NiAl(110) with Ta-terminated WC-type TaN(0001)", "note": "For Mn in place of Ni, with one Ni vacancy, at the interface: its route along [001] passes a form with an atom on another element's site, and such routes weren't sought systematically. At the interface a lone Ni vacancy's lowest route passes through antisites in r²SCAN. Those weren't sought systematically beside the guest, so the guest's barrier may be too high, and its values don't compare with that vacancy's.", "r²SCAN": -1.09, "PBEsol": -0.89, "RPBE": -0.89}], "agreement": {"margin": 0.05, "PBEsol against r²SCAN": {"on_each_member's_sign": {"agree": 2, "disagree": 0}, "on_each_pair's_order": {"agree": 0, "disagree": 0, "too_close_to_tell": 1}, "mean_difference": 0.22, "mean_absolute_difference_as_percent_of_the_mean_size": 19.6, "mean_absolute_difference_in_changes_between_members_as_percent_of_their_mean_size": 57.1}, "RPBE against r²SCAN": {"on_each_member's_sign": {"agree": 2, "disagree": 0}, "on_each_pair's_order": {"agree": 1, "disagree": 0}, "mean_difference": 0.2, "mean_absolute_difference_as_percent_of_the_mean_size": 17.8, "mean_absolute_difference_in_changes_between_members_as_percent_of_their_mean_size": 0.0}}}, {"quantity": "migration barrier in the easiest direction less the perfect crystal's, in eV", "methods_and_checks": ["r²SCAN forms and saddles in the DFT code, from a learned potential's search, with the other methods as single points on those structures, scaled to their own lattices. They're at 0 K, with one defect in a small periodic cell. Each migration barrier counts from the lowest state in its own cell, so an interface that binds the mover can have a higher one than the crystal and still carry more. A migration barrier leaves out the cost of forming the defect. Antisites weren't sought beside a guest, while one of the host's own defects stands for any small group that was found with that atom less or more. Guests weren't tried inside the liner or cap. This sort missed its lab check, of activation energies along wires' interfaces. Differences between liners or caps were off by 0.39 eV, or 128% of their measured size. Real liners and caps are often amorphous, and ours are crystals."], "members": [{"member": "coincidence interface of NiAl(110) with Si-terminated 3C-SiC(111)", "r²SCAN": 0.74, "PBEsol": 0.78, "RPBE": 0.81}, {"member": "coincidence interface of NiAl(110) with Ta-terminated WC-type TaN(0001)", "note": "For Mn in place of Ni, with one Ni vacancy, at the interface: its route along [001] passes a form with an atom on another element's site, and such routes weren't sought systematically. At the interface a lone Ni vacancy's lowest route passes through antisites in r²SCAN. Those weren't sought systematically beside the guest, so the guest's barrier may be too high, and its values don't compare with that vacancy's.", "r²SCAN": 0.84, "PBEsol": 0.95, "RPBE": 0.76}], "agreement": {"margin": 0.05, "PBEsol against r²SCAN": {"on_each_member's_sign": {"agree": 2, "disagree": 0}, "on_each_pair's_order": {"agree": 1, "disagree": 0}, "mean_difference": 0.075, "mean_absolute_difference_as_percent_of_the_mean_size": 9.5, "mean_absolute_difference_in_changes_between_members_as_percent_of_their_mean_size": 70.0}, "RPBE against r²SCAN": {"on_each_member's_sign": {"agree": 2, "disagree": 0}, "on_each_pair's_order": {"agree": 0, "disagree": 0, "too_close_to_tell": 1}, "mean_difference": -0.005, "mean_absolute_difference_as_percent_of_the_mean_size": 9.5, "mean_absolute_difference_in_changes_between_members_as_percent_of_their_mean_size": 150.0}}}, {"quantity": "activation energy of that mover's dilute flux in the easiest direction less the perfect crystal's, in eV (with the segregation energy counted)", "methods_and_checks": ["r²SCAN forms and saddles in the DFT code, from a learned potential's search, with the other methods as single points on those structures, scaled to their own lattices. They're at 0 K, with one defect in a small periodic cell. Each migration barrier counts from the lowest state in its own cell, so an interface that binds the mover can have a higher one than the crystal and still carry more. A migration barrier leaves out the cost of forming the defect. Antisites weren't sought beside a guest, while one of the host's own defects stands for any small group that was found with that atom less or more. Guests weren't tried inside the liner or cap. This sort missed its lab check, of activation energies along wires' interfaces. Differences between liners or caps were off by 0.39 eV, or 128% of their measured size. Real liners and caps are often amorphous, and ours are crystals. "], "members": [{"member": "coincidence interface of NiAl(110) with Si-terminated 3C-SiC(111)", "r²SCAN": -0.42, "PBEsol": -0.14, "RPBE": -0.15}, {"member": "coincidence interface of NiAl(110) with Ta-terminated WC-type TaN(0001)", "note": "For Mn in place of Ni, with one Ni vacancy, at the interface: its route along [001] passes a form with an atom on another element's site, and such routes weren't sought systematically. At the interface a lone Ni vacancy's lowest route passes through antisites in r²SCAN. Those weren't sought systematically beside the guest, so the guest's barrier may be too high, and its values don't compare with that vacancy's.", "r²SCAN": -0.25, "PBEsol": 0.06, "RPBE": -0.13}], "agreement": {"margin": 0.05, "PBEsol against r²SCAN": {"on_each_member's_sign": {"agree": 1, "disagree": 1}, "on_each_pair's_order": {"agree": 1, "disagree": 0}, "mean_difference": 0.295, "mean_absolute_difference_as_percent_of_the_mean_size": 88.1, "mean_absolute_difference_in_changes_between_members_as_percent_of_their_mean_size": 17.6}, "RPBE against r²SCAN": {"on_each_member's_sign": {"agree": 2, "disagree": 0}, "on_each_pair's_order": {"agree": 0, "disagree": 0, "too_close_to_tell": 1}, "mean_difference": 0.195, "mean_absolute_difference_as_percent_of_the_mean_size": 58.2, "mean_absolute_difference_in_changes_between_members_as_percent_of_their_mean_size": 88.2}}}]}